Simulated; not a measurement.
{"formula": "AgB4O6F", "space_group": "C2", "property": "orbital make-up of the electronic states", "method": {"name": "r²SCAN, with Löwdin's projections of the states", "program": "our DFT code", "known_error": "In our tests on 61 crystals, our DFT code and VASP agreed within 0.05 eV on a centre and 1 point on a share nine times in ten, but another choice of orbitals often changes a share by 10 to 60% of itself, and typically moves a centre by 0.1 eV, or by 0.3 for an early metal's d and 0.7 for a metal's p."}, "notes": ["Our DFT code projects the states on free atoms' orbitals, made orthogonal by Löwdin's method, and our own script averages over energy, so counts and shares are approximate.", "A shell's centre is the mean energy of the middle 80% of its filled states, over all its element's atoms, and its marks are the means around their 10% and 90% points. Its count includes its share of the bonds, so a formally empty shell has one too.", "What a shell has below the lowest energy that is counted, as in the 2s bands of N, O and F, is left out, so its count can be short.", "Energies are from the valence-band top, and states are counted down to −12 eV. A shell may have gaps between its marks, so its centre is a mean and needn't be a level. Weight in a distant band can pull a mark far out, and the centre too.", "The shares of the highest filled and the lowest empty state are means over any states that are degenerate with them. Those within 0.3 eV can differ, since a flatter band nearby can outweigh that state.", "The remaining notes are on the crystal's structure and ground state.", "r²SCAN puts Cu's and Ag's filled d levels too high, so such a compound's gap is typically 0.8 to 1.5 eV too narrow, and can close."], "caution": "Some of these results are doubtful; see the notes after them.", "structure": {"cell": {"a": 11.402, "b": 6.558, "c": 7.847, "beta": 109.31}, "sites": [["Ag", "4c", 0.1473, 0, 0.2229], ["B", "4c", 0.0604, 0.3124, 0.8246], ["B", "4c", 0.0968, 0.6654, 0.7868], ["B", "4c", 0.12, 0.5416, 0.2919], ["B", "4c", 0.1935, 0.0142, 0.8103], ["O", "4c", 0.0259, 0.7049, 0.2621], ["O", "4c", 0.0622, 0.3484, 0.2103], ["O", "4c", 0.0995, 0.1132, 0.8526], ["O", "4c", 0.1419, 0.468, 0.8283], ["O", "4c", 0.1873, 0.8058, 0.7982], ["O", "4c", 0.2127, 0.617, 0.2182], ["F", "4c", 0.1742, 0.5094, 0.4796]], "relaxed_in": "r²SCAN", "starting_structure": "a guess, made by putting other elements into another crystal's structure, and relaxing or resizing it with learned potentials"}, "values": {"filled_shells": {"Ag 4d": {"electrons_per_atom": 10.0, "centre_eV": -0.61, "lower_mark_eV": -2.1, "upper_mark_eV": -0.1}, "B 2p": {"electrons_per_atom": 1.1, "centre_eV": -6.18, "lower_mark_eV": -8.9, "upper_mark_eV": -3.3}, "O 2p": {"electrons_per_atom": 4.9, "centre_eV": -4.32, "lower_mark_eV": -8.7, "upper_mark_eV": -1.8}, "F 2p": {"electrons_per_atom": 5.6, "centre_eV": -4.11, "lower_mark_eV": -6.8, "upper_mark_eV": -2.1}}, "shares_within_0.3_eV_of_the_valence_band_top_percent": {"Ag 4d": 79, "O 2p": 17, "B 2p": 1, "F 2p": 1, "the rest": 2}, "shares_within_0.3_eV_of_the_conduction_band_bottom_percent": {"O 2p": 4, "B 2p": 3, "Ag 4d": 1, "the rest": 91}, "shares_of_the_highest_filled_state_percent": {"Ag 4d": 76, "O 2p": 21, "B 2p": 1, "the rest": 2}, "shares_of_the_lowest_empty_state_percent": {"O 2p": 3, "B 2p": 2, "Ag 4d": 1, "the rest": 94}}, "ground_state": {"method": "r²SCAN", "program": "our DFT code", "energy_above_hull_meV_per_atom": 1, "magnetic_order": "none"}, "notes_on_the_results": {"notes": ["The rest of the states lies in shells that aren't named, such as most elements' outer s, or in no orbital, as between the atoms. At the conduction-band bottom it is so large that the named shells are a poor description. Most metals' empty p shells aren't projected on, so their neighbours' counts and shares take in part of that weight."]}, "run_times": {"this_property": ["Our DFT code, r²SCAN single point with density of states (24 atoms, 100 k-points, 968-point k-mesh for the density of states): 91 s on 16 vCPUs (AMD EPYC)."]}}